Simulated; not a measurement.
{"material": "I4₁/amd SrCu₂O₂(100) on F-43m BeTe(110)", "family": "junctions of semiconductors and insulators", "design": {"substrate": "BeTe", "film": "SrCu2O2", "fit": 1}, "method": "One abrupt interface between two stoichiometric slabs in vacuum, at 0 K, with the film strained to the substrate. Indices are on the axes of each space group's standard setting. Each crystal was relaxed beforehand in r²SCAN+rVV10 in VASP. The learned potential PET-MAD ranked its faces and endings, and with D3 chose the arrangement, and but for magnetic metals and some other magnets set the film's thinning and inner displacements and each slab's far face, which DFT holds as they are. r²SCAN+rVV10 in our DFT code (PAW, 480 eV, dipole correction) relaxed up to 6 Å on each side of the interface, and the same atoms of each slab alone, for up to three pairs of endings. The values are those of the pair with the highest work of separation less the cost of its two cuts, which is the potential's less what the bare slabs gain in DFT. Band edges are those of the unstrained bulk crystals in HSE06, plus any spin–orbit shift from r²SCAN in VASP, lined up by the atoms' potentials in each slab's middle, and followed to the interface along any field there.", "check_against_measurements": {"summary": "The valence offsets were compared with published measurements on 103 pairs, whatever face was measured, and the conduction offsets on 40, many of them derived from measured gaps. They were 0.91 and 0.93 eV off (root mean square). Half of the valence offsets were within 0.38 eV, but 19 missed by over 1 eV, and the worst by 3.9 eV. Sorted afterwards, those with a face that is said to be made neutral by a partly filled plane, or with a warning of a field, did no better than predicting no change, and those with a gap of over 6 eV were about 1.2 eV off. The work and the dipole are unchecked. About a fifth of the library was added after this comparison: most of its magnets, ordered alloys and semimetals, every crystal of over 24 atoms, and those with Pr, Nd or a noble gas.", "properties": {"valence offset": {"bar": "missed, with a mean error in a change of 0.92 eV, against a bar of 0.35 and 1.76 for predicting no change", "least_change_taken_as_resolved": "0.95 eV"}, "conduction offset": {"bar": "missed, with a mean error in a change of 0.70 eV, against a bar of 0.35 and 1.42 for predicting no change", "least_change_taken_as_resolved": "0.95 eV"}}}, "known_limit": "Our DFT code often warns that a k-mesh, which is shifted off Γ, lacks the crystal's symmetry. For 107 bulk crystals with that warning, the HSE06 gaps were within 0.1 eV of VASP's. Its effect on the slabs is untested.", "warnings": ["Nothing tests how far the two crystals would react in time, or whether this interface could be grown. Other faces, endings or oxygen contents can give very different values."], "caution": "Some of these results are doubtful; see the notes after them.", "substrate": {"formula": "BeTe", "space_group": "F-43m", "lattice_lengths_A": [5.645, 5.645, 5.645], "face": "(110)", "cells_in_the_ending": 1, "outer_planes_before_relaxing": "BeTe, BeTe at 2.0 Å", "on_the_relaxed_bare_face": "each element's outermost atom lies at a depth of 0.0 Å for Te and 0.6 Å for Be", "hse06_gap_eV": 2.38, "r2scan_rvv10_gap_without_spin_orbit_coupling_eV": 2.3, "spin_orbit_coupling_included": true, "bare_ionisation_energy_eV": 5.42, "bare_electron_affinity_eV": 3.03}, "film": {"formula": "SrCu2O2", "space_group": "I4_1/amd", "lattice_lengths_A": [5.418, 5.418, 9.833], "face": "(100)", "cells_in_the_ending": 1, "outer_planes_before_relaxing": "Cu, Sr₂Cu₂O₄ at 1.4 Å, Cu₂ at 2.7 Å (the cut goes through a plane of Cu₂, and leaves it partly filled, with Cu)", "on_the_relaxed_bare_face": "each element's outermost atom lies at a depth of 0.0 Å for Cu, 0.4 Å for O and 0.6 Å for Sr", "note": "The lattice lengths are the unstrained crystal's, and the bare levels the strained film's.", "hse06_gap_eV": 3.09, "r2scan_rvv10_gap_without_spin_orbit_coupling_eV": 2.03, "spin_orbit_coupling_included": true, "bare_ionisation_energy_eV": 4.74, "bare_electron_affinity_eV": 1.65}, "fit": "2 cells of SrCu₂O₂(100) on 5 of BeTe(110), with [010] along [001], in 112.7 Å² and 240 atoms; the film is strained by +4.2% and +1.5% in the plane and −1.8% along its normal", "values": {"valence_offset_eV": 0.44, "conduction_offset_eV": 1.15, "work_of_separation_J_per_m2": 0.44, "shortest_distance_across_A": 2.3, "interface_dipole_eV": -0.23, "alignment": "staggered (type II), with the lower conduction edge in BeTe and the higher valence edge in SrCu₂O₂"}, "standard_errors": {}, "definitions": {"valence_offset_eV": "The film's valence edge less the substrate's.", "conduction_offset_eV": "The film's conduction edge less the substrate's.", "work_of_separation_J_per_m2": "The energy to part the interface into two relaxed slabs, with the film still strained.", "shortest_distance_across_A": "The shortest distance between an atom of the substrate and one of the film.", "interface_dipole_eV": "How far joining raises the film's levels against the substrate's, from where a common vacuum level puts them."}, "search": ["the learned potential PET-MAD, with D3's dispersion, relaxed 32 placings, and has a work of separation of 0.58 J/m² for this one", "BeTe ends, before relaxing and in one cell of its face, in BeTe, BeTe at 2.0 Å", "SrCu₂O₂ ends, before relaxing and in one cell of its face, in Cu, Sr₂Cu₂O₄ at 1.4 Å, Cu₂ at 2.7 Å (the cut goes through a plane of Cu₂, and leaves it partly filled, with Cu)"], "other_endings": [], "bonding": "shortest distance across 2.30 Å (Cu–Be, the film's atom first); contacts within 1.17 times their covalent radii and 0.7 Å of both atoms' shortest: Cu–Be 1.8 per nm² at 2.30–2.32 Å, Cu–Te 3.6 per nm² at 2.57–3.09 Å, Sr–Te 2.7 per nm² at 3.42–3.67 Å", "structure": {"cell_A": [[0.0, 5.645, 0.0], [-19.958, 0.0, 0.0], [0.0, 0.0, 51.2]], "symbols": "Be Te Be Te Be Te Be Te Be Te Be Te Be Te Be Te Be Te Be Te Be Te Be Te Be Te Be Te Be Te Be Te Be Te Be Te Be Te Be Te Be Te Be Te Be Te Be Te Be Te Be Te Be Te Be Te Be Te Be Te Be Te Be Te Be Te Be Te Be Te Be Te Be Te Be Te Be Te Be Te Be Te Be Te Be Te Be Te Be Te Be Te Be Te Be Te Be Te Be Te Cu Sr Sr Cu Cu O O O O Cu Cu Sr Sr Cu Cu O O O O Cu Cu Sr Sr Cu Cu O O O O Cu Cu Sr Sr Cu Cu O O O O Cu Cu Sr Sr Cu Cu O O O O Cu Cu Sr Sr Cu Cu O O O O Cu Cu Sr Sr Cu Cu O O O O Cu Cu Sr Sr Cu Cu O O O O Cu Cu Sr Sr Cu Cu O O O O Cu Cu Sr Sr Cu Cu O O O O Cu Cu Sr Sr Cu Cu O O O O Cu Cu Sr Sr Cu Cu O O O O Cu Cu Sr Sr Cu Cu O O O O Cu Cu Sr Sr Cu Cu O O O O Cu", "substrate_atoms": 100, "positions_from_the_learned_potential_A": [[-13.97, 2.41, 7.41], [-15.96, 1.3, 6.77], [-15.96, 0.01, 8.85], [-13.97, 4.24, 8.93], [-13.97, 2.81, 10.92], [-15.96, 1.4, 10.89], [-15.97, 0.0, 12.89], [-13.97, 4.23, 12.89], [-13.97, 2.82, 14.89], [-15.97, 1.41, 14.89], [-15.97, 0.0, 16.88], [-13.97, 4.23, 16.88], [-13.97, 2.82, 18.88], [-15.97, 1.41, 18.88], [-15.98, 5.64, 20.83], [-13.97, 4.26, 20.86], [-13.99, 2.86, 22.84], [-15.99, 1.46, 22.82], [-15.94, 5.28, 24.26], [-13.96, 4.16, 24.92], [-9.97, 2.41, 7.41], [-11.97, 1.3, 6.77], [-11.97, 0.01, 8.85], [-9.98, 4.24, 8.93], [-9.98, 2.81, 10.92], [-11.97, 1.4, 10.89], [-11.97, 0.0, 12.89], [-9.98, 4.23, 12.89], [-9.98, 2.82, 14.89], [-11.97, 1.41, 14.89], [-11.97, 0.0, 16.88], [-9.98, 4.23, 16.88], [-9.98, 2.82, 18.88], [-11.97, 1.41, 18.88], [-11.97, 0.02, 20.85], [-9.97, 4.25, 20.88], [-9.92, 2.84, 22.84], [-11.97, 1.49, 22.84], [-12.03, 5.4, 24.39], [-10.07, 4.18, 24.95], [-5.98, 2.41, 7.41], [-7.98, 1.3, 6.77], [-7.98, 0.01, 8.85], [-5.98, 4.24, 8.93], [-5.99, 2.81, 10.92], [-7.98, 1.4, 10.89], [-7.98, 0.0, 12.89], [-5.99, 4.23, 12.89], [-5.99, 2.82, 14.89], [-7.98, 1.41, 14.89], [-7.98, 0.0, 16.88], [-5.99, 4.23, 16.88], [-5.99, 2.82, 18.88], [-7.98, 1.41, 18.88], [-7.97, 0.01, 20.85], [-5.99, 4.23, 20.87], [-5.97, 2.8, 22.83], [-7.97, 1.42, 22.86], [-7.99, 5.38, 24.52], [-5.99, 4.14, 24.88], [-1.99, 2.41, 7.41], [-3.99, 1.3, 6.77], [-3.99, 0.01, 8.85], [-1.99, 4.24, 8.93], [-1.99, 2.81, 10.92], [-3.99, 1.4, 10.89], [-3.99, 0.0, 12.89], [-2.0, 4.23, 12.89], [-2.0, 2.82, 14.89], [-3.99, 1.41, 14.89], [-3.99, 0.0, 16.88], [-2.0, 4.23, 16.88], [-2.0, 2.82, 18.88], [-3.99, 1.41, 18.88], [-3.98, 5.62, 20.83], [-1.99, 4.21, 20.89], [-1.97, 2.82, 22.91], [-3.98, 1.41, 22.82], [-3.94, 5.22, 24.28], [-2.03, 4.07, 25.0], [-17.96, 2.41, 7.41], [-19.95, 1.3, 6.77], [-19.96, 0.01, 8.85], [-17.96, 4.24, 8.93], [-17.96, 2.81, 10.92], [-19.96, 1.4, 10.89], [0.0, 0.0, 12.89], [-17.96, 4.23, 12.89], [-17.96, 2.82, 14.89], [-19.96, 1.41, 14.89], [-19.96, 0.0, 16.88], [-17.96, 4.23, 16.88], [-17.96, 2.82, 18.88], [0.0, 1.41, 18.88], [-0.03, 0.0, 20.88], [-17.99, 4.23, 20.87], [-18.06, 2.77, 22.79], [-0.03, 1.34, 22.96], [-0.05, 5.43, 24.87], [-17.89, 4.1, 24.86], [-8.9, 5.43, 44.43], [-7.12, 2.63, 43.81], [-4.52, 5.54, 43.81], [-0.84, 1.18, 43.89], [-0.84, 4.03, 43.89], [-7.06, 5.36, 43.93], [-4.76, 2.39, 43.77], [-9.66, 2.61, 43.72], [-2.02, 5.43, 43.72], [-3.45, 2.61, 42.55], [-7.97, 5.42, 42.27], [-2.03, 5.41, 41.19], [-9.59, 2.65, 41.18], [-5.81, 4.04, 41.19], [-5.83, 1.21, 41.2], [-2.11, 2.77, 41.27], [-19.47, 5.39, 41.15], [-4.6, 5.45, 41.17], [-7.04, 2.63, 41.19], [-8.3, 5.48, 39.78], [-3.3, 2.64, 39.88], [-7.0, 2.61, 38.52], [-4.52, 5.49, 38.52], [-0.78, 1.23, 38.52], [-0.77, 4.05, 38.52], [-7.0, 5.59, 38.52], [-4.53, 2.51, 38.52], [-9.55, 2.64, 38.52], [-1.98, 5.46, 38.52], [-3.27, 2.64, 37.19], [-8.26, 5.46, 37.18], [-2.01, 5.43, 35.86], [-9.51, 2.67, 35.85], [-5.77, 4.05, 35.86], [-5.76, 1.23, 35.85], [-2.01, 2.76, 35.85], [-19.5, 5.33, 35.86], [-4.56, 5.46, 35.85], [-6.97, 2.63, 35.86], [-8.26, 5.46, 34.52], [-3.27, 2.64, 34.52], [-7.0, 2.61, 33.19], [-4.52, 5.49, 33.19], [-0.78, 1.23, 33.19], [-0.77, 4.05, 33.19], [-7.0, 5.59, 33.19], [-4.53, 2.51, 33.19], [-9.55, 2.64, 33.19], [-1.98, 5.46, 33.19], [-3.28, 2.64, 31.85], [-8.25, 5.46, 31.87], [-2.02, 5.42, 30.51], [-9.53, 2.66, 30.55], [-5.79, 4.03, 30.51], [-5.76, 1.23, 30.49], [-2.07, 2.78, 30.49], [-19.49, 5.36, 30.56], [-4.58, 5.43, 30.52], [-6.99, 2.62, 30.55], [-8.3, 5.45, 29.22], [-3.42, 2.57, 29.24], [-7.07, 2.51, 27.83], [-4.42, 5.49, 27.85], [-0.68, 1.21, 27.75], [-0.72, 4.13, 27.78], [-7.16, 5.59, 27.78], [-4.72, 2.26, 28.04], [-9.57, 2.57, 28.09], [-1.92, 5.52, 28.05], [-8.68, 5.3, 26.72], [-18.88, 5.43, 44.43], [-17.1, 2.63, 43.81], [-14.49, 5.54, 43.81], [-10.82, 1.18, 43.89], [-10.82, 4.03, 43.89], [-17.04, 5.36, 43.93], [-14.74, 2.39, 43.77], [-19.64, 2.61, 43.72], [-12.0, 5.43, 43.72], [-13.43, 2.61, 42.55], [-17.94, 5.42, 42.27], [-12.01, 5.41, 41.19], [-19.56, 2.65, 41.18], [-15.79, 4.04, 41.19], [-15.81, 1.21, 41.2], [-12.09, 2.77, 41.27], [-9.49, 5.39, 41.15], [-14.58, 5.45, 41.17], [-17.02, 2.63, 41.19], [-18.28, 5.48, 39.78], [-13.28, 2.64, 39.88], [-16.98, 2.61, 38.52], [-14.5, 5.49, 38.52], [-10.76, 1.23, 38.52], [-10.75, 4.05, 38.52], [-16.98, 5.59, 38.52], [-14.51, 2.51, 38.52], [-19.53, 2.64, 38.52], [-11.96, 5.46, 38.52], [-13.25, 2.64, 37.19], [-18.24, 5.46, 37.18], [-11.99, 5.43, 35.86], [-19.49, 2.67, 35.85], [-15.75, 4.05, 35.86], [-15.74, 1.23, 35.85], [-11.99, 2.76, 35.85], [-9.52, 5.33, 35.86], [-14.54, 5.46, 35.85], [-16.95, 2.63, 35.86], [-18.24, 5.46, 34.52], [-13.25, 2.64, 34.52], [-16.98, 2.61, 33.19], [-14.5, 5.49, 33.19], [-10.76, 1.23, 33.19], [-10.75, 4.05, 33.19], [-16.98, 5.59, 33.19], [-14.51, 2.51, 33.19], [-19.53, 2.64, 33.19], [-11.96, 5.46, 33.19], [-13.24, 2.64, 31.88], [-18.23, 5.47, 31.87], [-12.0, 5.41, 30.52], [-19.53, 2.68, 30.51], [-15.81, 4.08, 30.54], [-15.78, 1.26, 30.52], [-12.02, 2.78, 30.53], [-9.52, 5.34, 30.58], [-14.59, 5.47, 30.57], [-17.01, 2.67, 30.58], [-18.18, 5.5, 29.26], [-13.36, 2.63, 29.27], [-17.04, 2.62, 27.87], [-14.45, 5.6, 27.95], [-10.7, 1.15, 27.88], [-10.72, 4.01, 27.87], [-17.05, 0.04, 27.85], [-14.71, 2.4, 28.12], [-19.56, 2.67, 28.0], [-11.92, 5.43, 28.03], [-18.73, 5.52, 26.82]], "relaxed_positions_A": [[-13.97, 2.41, 7.41], [-15.96, 1.3, 6.77], [-15.96, 0.01, 8.85], [-13.97, 4.24, 8.93], [-13.97, 2.81, 10.92], [-15.96, 1.4, 10.89], [-15.97, 0.0, 12.89], [-13.97, 4.23, 12.89], [-13.97, 2.82, 14.89], [-15.97, 1.41, 14.89], [-15.97, 0.0, 16.88], [-13.97, 4.23, 16.88], [-13.97, 2.82, 18.88], [-15.97, 1.41, 18.88], [-15.98, 5.63, 20.85], [-13.97, 4.24, 20.87], [-13.98, 2.85, 22.87], [-15.99, 1.45, 22.84], [-15.95, 5.27, 24.34], [-13.96, 4.15, 24.95], [-9.97, 2.41, 7.41], [-11.97, 1.3, 6.77], [-11.97, 0.01, 8.85], [-9.98, 4.24, 8.93], [-9.98, 2.81, 10.92], [-11.97, 1.4, 10.89], [-11.97, 0.0, 12.89], [-9.98, 4.23, 12.89], [-9.98, 2.82, 14.89], [-11.97, 1.41, 14.89], [-11.97, 0.0, 16.88], [-9.98, 4.23, 16.88], [-9.98, 2.82, 18.88], [-11.97, 1.41, 18.88], [-11.97, 0.01, 20.87], [-9.97, 4.24, 20.87], [-9.92, 2.84, 22.85], [-11.97, 1.47, 22.86], [-12.0, 5.38, 24.47], [-10.05, 4.14, 24.95], [-5.98, 2.41, 7.41], [-7.98, 1.3, 6.77], [-7.98, 0.01, 8.85], [-5.98, 4.24, 8.93], [-5.99, 2.81, 10.92], [-7.98, 1.4, 10.89], [-7.98, 0.0, 12.89], [-5.99, 4.23, 12.89], [-5.99, 2.82, 14.89], [-7.98, 1.41, 14.89], [-7.98, 0.0, 16.88], [-5.99, 4.23, 16.88], [-5.99, 2.82, 18.88], [-7.98, 1.41, 18.88], [-7.98, -0.0, 20.87], [-5.99, 4.22, 20.87], [-5.98, 2.79, 22.85], [-7.98, 1.4, 22.88], [-8.0, 5.4, 24.63], [-6.0, 4.12, 24.9], [-1.99, 2.41, 7.41], [-3.99, 1.3, 6.77], [-3.99, 0.01, 8.85], [-1.99, 4.24, 8.93], [-1.99, 2.81, 10.92], [-3.99, 1.4, 10.89], [-3.99, 0.0, 12.89], [-2.0, 4.23, 12.89], [-2.0, 2.82, 14.89], [-3.99, 1.41, 14.89], [-3.99, 0.0, 16.88], [-2.0, 4.23, 16.88], [-2.0, 2.82, 18.88], [-3.99, 1.41, 18.88], [-3.98, 5.62, 20.84], [-1.99, 4.2, 20.88], [-1.98, 2.81, 22.91], [-3.98, 1.39, 22.83], [-3.97, 5.19, 24.29], [-2.06, 4.04, 25.0], [-17.96, 2.41, 7.41], [-19.95, 1.3, 6.77], [-19.96, 0.01, 8.85], [-17.96, 4.24, 8.93], [-17.96, 2.81, 10.92], [-19.96, 1.4, 10.89], [0.0, 0.0, 12.89], [-17.96, 4.23, 12.89], [-17.96, 2.82, 14.89], [-19.96, 1.41, 14.89], [-19.96, 0.0, 16.88], [-17.96, 4.23, 16.88], [-17.96, 2.82, 18.88], [0.0, 1.41, 18.88], [-0.02, 0.0, 20.91], [-17.99, 4.22, 20.87], [-18.06, 2.78, 22.84], [-0.04, 1.33, 22.98], [-0.08, 5.44, 24.96], [-17.92, 4.09, 24.91], [-8.88, 5.44, 44.42], [-7.11, 2.65, 43.8], [-4.5, 5.56, 43.8], [-0.83, 1.2, 43.88], [-0.83, 4.04, 43.88], [-7.05, 5.38, 43.92], [-4.75, 2.4, 43.76], [-9.65, 2.62, 43.71], [-2.01, 5.45, 43.71], [-3.44, 2.63, 42.54], [-7.95, 5.44, 42.26], [-2.02, 5.42, 41.18], [-9.57, 2.66, 41.17], [-5.8, 4.05, 41.18], [-5.82, 1.22, 41.19], [-2.1, 2.79, 41.26], [-19.46, 5.41, 41.14], [-4.59, 5.46, 41.16], [-7.03, 2.65, 41.18], [-8.29, 5.49, 39.77], [-3.29, 2.66, 39.87], [-6.99, 2.63, 38.51], [-4.51, 5.5, 38.51], [-0.77, 1.24, 38.51], [-0.76, 4.07, 38.51], [-6.98, 5.6, 38.51], [-4.52, 2.53, 38.51], [-9.54, 2.65, 38.51], [-1.97, 5.47, 38.51], [-3.26, 2.65, 37.18], [-8.24, 5.48, 37.17], [-2.0, 5.45, 35.85], [-9.5, 2.68, 35.84], [-5.76, 4.07, 35.85], [-5.75, 1.24, 35.84], [-2.0, 2.78, 35.84], [-19.49, 5.35, 35.85], [-4.55, 5.48, 35.84], [-6.96, 2.65, 35.85], [-8.25, 5.48, 34.51], [-3.25, 2.65, 34.51], [-6.99, 2.63, 33.18], [-4.51, 5.5, 33.18], [-0.77, 1.24, 33.18], [-0.76, 4.07, 33.18], [-6.98, 5.6, 33.18], [-4.52, 2.53, 33.18], [-9.54, 2.65, 33.18], [-1.97, 5.47, 33.18], [-3.28, 2.65, 31.83], [-8.24, 5.48, 31.87], [-2.01, 5.44, 30.55], [-9.53, 2.67, 30.57], [-5.78, 4.06, 30.5], [-5.77, 1.24, 30.49], [-2.05, 2.78, 30.46], [-19.46, 5.4, 30.52], [-4.57, 5.45, 30.5], [-6.98, 2.65, 30.53], [-8.21, 5.47, 29.23], [-3.39, 2.59, 29.2], [-7.07, 2.56, 27.9], [-4.44, 5.52, 27.91], [-0.69, 1.22, 27.72], [-0.7, 4.14, 27.78], [-7.15, 5.61, 27.72], [-4.7, 2.3, 28.01], [-9.57, 2.59, 28.07], [-1.9, 5.53, 28.02], [-8.78, 5.38, 26.81], [-18.86, 5.44, 44.42], [-17.09, 2.65, 43.8], [-14.48, 5.56, 43.8], [-10.8, 1.2, 43.88], [-10.81, 4.04, 43.88], [-17.02, 5.38, 43.92], [-14.73, 2.4, 43.76], [-19.63, 2.62, 43.71], [-11.98, 5.45, 43.71], [-13.42, 2.63, 42.54], [-17.93, 5.44, 42.26], [-11.99, 5.42, 41.18], [-19.55, 2.66, 41.17], [-15.78, 4.05, 41.18], [-15.8, 1.22, 41.19], [-12.08, 2.79, 41.26], [-9.48, 5.41, 41.14], [-14.57, 5.46, 41.16], [-17.0, 2.65, 41.18], [-18.27, 5.49, 39.77], [-13.27, 2.66, 39.87], [-16.97, 2.63, 38.51], [-14.49, 5.5, 38.51], [-10.75, 1.24, 38.51], [-10.73, 4.07, 38.51], [-16.96, 5.6, 38.51], [-14.5, 2.53, 38.51], [-19.51, 2.65, 38.51], [-11.95, 5.47, 38.51], [-13.24, 2.65, 37.18], [-18.22, 5.48, 37.17], [-11.98, 5.45, 35.85], [-19.48, 2.68, 35.84], [-15.74, 4.07, 35.85], [-15.72, 1.24, 35.84], [-11.97, 2.78, 35.84], [-9.51, 5.35, 35.85], [-14.53, 5.48, 35.84], [-16.94, 2.65, 35.85], [-18.23, 5.48, 34.51], [-13.23, 2.65, 34.51], [-16.97, 2.63, 33.18], [-14.49, 5.5, 33.18], [-10.75, 1.24, 33.18], [-10.73, 4.07, 33.18], [-16.96, 5.6, 33.18], [-14.5, 2.53, 33.18], [-19.51, 2.65, 33.18], [-11.95, 5.47, 33.18], [-13.24, 2.65, 31.85], [-18.23, 5.49, 31.87], [-11.99, 5.43, 30.54], [-19.52, 2.69, 30.55], [-15.8, 4.1, 30.54], [-15.79, 1.27, 30.53], [-12.01, 2.78, 30.5], [-9.49, 5.38, 30.55], [-14.57, 5.49, 30.57], [-17.0, 2.68, 30.55], [-18.1, 5.51, 29.27], [-13.36, 2.64, 29.24], [-17.02, 2.64, 27.93], [-14.44, 5.61, 28.0], [-10.69, 1.16, 27.85], [-10.72, 4.04, 27.9], [-17.03, 0.04, 27.79], [-14.69, 2.41, 28.06], [-19.57, 2.66, 27.95], [-11.92, 5.45, 27.98], [-18.77, 5.54, 26.88]], "largest_force_eV_per_A": 0.042}, "notes_on_the_results": {"warnings": ["In the slab of SrCu₂O₂, the elements' potentials have shifted from the bulk's by amounts that differ by 0.26 eV, and their mean places its edges.", "SrCu₂O₂'s bare levels, and so the dipole, are those of its partly filled plane, and may be far from a real surface's. So may the line-up, where the crystals hardly bond."]}, "run_times": ["structure search with the learned potential PET-MAD and D3 (240 atoms): 482 s on 16 vCPUs (AMD EPYC).", "r²SCAN+rVV10 potentials and edges of a bulk crystal in our DFT code, 2 runs (2 to 10 atoms): 4 to 8 s each on 16 vCPUs (AMD EPYC, Intel Xeon).", "HSE06 band edges of a bulk crystal in our DFT code, 2 runs (2 to 10 atoms): 6 to 11 s each on 16 vCPUs (AMD EPYC, Intel Xeon).", "r²SCAN+rVV10 relaxation of a slab in our DFT code, 3 runs (100 to 240 atoms): 75 to 1,509 s each on 16 vCPUs (AMD EPYC, Intel Xeon).", "r²SCAN+rVV10 single point of a slab in our DFT code, 3 runs (100 to 240 atoms): 66 to 636 s each on 16 vCPUs (AMD EPYC)."]}